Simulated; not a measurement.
{"subject": "Diffusion of N along the coincidence interface of Cu(111) with O-terminated α-quartz SiO2(0001)", "series": ["Solutes and the host's own atoms diffusing along the coincidence interface of Cu(111) with O-terminated α-quartz SiO2(0001), in which the moving element changes", "Diffusion of N along interfaces of Cu (fcc), in which the liner or cap changes"], "method": "Plane-wave PAW r²SCAN, at a cutoff of 540 eV, with no spin–orbit coupling, zero-point energy, tunnelling or entropy. The periodic cell has 138 sites and one defect, 8.8 Å from its images. Its size is fixed, as are the atoms at its second interface, 14.3 Å away through the Cu and 10.8 Å on the other side. The perfect crystal's cell has 108 sites, and meshes that are about as dense. A learned potential proposed the defect's forms and the hops between them, some of several atoms at once, from 4.5 Å into the Cu, where heights are negative, to 1.0 Å beyond the interface. The guest wasn't tried on the sites of the SiO2 or inside that, where it may lie lower. An optimiser of ours then relaxed on r²SCAN's forces the forms that might be lowest, and the forms and saddles of the lowest routes, aiming at 0.03 eV/Å, on 6 k-points and with a Gaussian smearing of 0.25 eV. Those runs had no spin. Hops in which atoms pass from site to site in a ring round the cell were left out. Each relaxed hop was traced from end to end, in steps that move no atom by more than about 1 Å, so a short one may have no points but its ends and its top. No frequencies were calculated. Each energy is a single point on 36 k-points, with a search for lower electronic states, extrapolated from a smearing of 0.15 eV. There the program solves a few k-points and interpolates to the rest, and the search's trials take a coarser mesh. The other methods are such single points on r²SCAN's deciding structures, on 36 k-points, scaled to their own volume of Cu: PBEsol (510 eV, lengths × 0.9964) and RPBE (510 eV, lengths × 1.0269). Lengths, charges and moments are r²SCAN's. A route is a chain of hops that carries N on without end, at least partly along the named direction, and its migration barrier is its highest point over that defect's lowest form. Each activation energy counts from the lowest state in its own cell, so where the interface binds the mover it can have a higher one than the crystal and still carry more. An activation energy adds the cost of forming that defect from the lowest state of N in the same cell, with the host's atoms taken from or given to the perfect crystal. N was made to travel only as an interstitial.", "known_errors": "In random cases without a gap, a second search, twice as hard and on another potential, changed the easiest direction's value by 0.03 eV on average (2% of the mean value), and by over 0.1 eV in 4 of 32, and the other direction's by 0.02 eV on average (1% of the mean value), and by over 0.1 eV in 3 of 32. In tests, mostly of metals' grain boundaries, a new search in a cell of about twice the area changed the easiest direction's value by 0.15 eV on average (8% of the mean value), and by over 0.1 eV in 7 of 12, and the other direction's by 0.13 eV on average (6% of the mean value), and by over 0.1 eV in 3 of 11. One ordered boundary or interface at 0 K isn't a real one, which is more disordered and has many routes.", "lab_check": "This sort missed its lab check, of activation energies along wires' interfaces. Differences between liners or caps were off by 0.39 eV, or 128% of their measured size. Real liners and caps are often amorphous, and ours are crystals.", "clean_interface": {"method": "r²SCAN", "surface_cells_of_wire_and_partner": [4, 1], "angle_between_their_shortest_lattice_vectors_deg": 0.0, "wire_strain_percent": 0, "partner_principal_strains_percent": [2.8, 2.8], "wire_thickness_A": 14.3, "partner_thickness_A": 10.9, "wire_atoms_in_a_full_layer": 12, "wire_atoms_added_at_the_interface": 3, "wires_outer_layers": [{"atoms": 3, "spacing_from_the_partners_first_layer_A": 0.12}, {"atoms": 12, "spacing_from_the_partners_first_layer_A": 2.1}], "pairs_across_the_interface": {"Cu-O": {"shortest_A": 1.81, "within_2.38_A": {"pairs_per_nm2": 18.1, "mean_A": 1.93}}, "Cu-Si": {"shortest_A": 2.73, "within_2.92_A": {"pairs_per_nm2": 9.0, "mean_A": 2.76}}}, "work_of_separation_J_m2": 4.25, "parted_face": "The faces keep the interface's own arrangement or number of atoms, so they aren't both perfect.", "work_of_adhesion_against_a_perfect_face_J_m2": 3.77, "work_of_parting_one_layer_within_the_wire_J_m2": 3.17, "bonds_that_the_partners_bare_face_formed_A": {"O-O": [1.61, 1.61, 1.61]}, "found_by": "learned potentials' searches over translations and the number of the wire's atoms, with the lowest forms relaxed in r²SCAN. The orientation and termination were chosen, and the interface was kept sharp."}, "doubts": ["Some of these results are doubtful; see the notes after them."], "in_the_perfect_crystal": [{"defect": "N on a site", "searched": {"PET-MAD": {"starts": 5, "forms": 1}, "r²SCAN": {"forms": 1}}, "forms": [{"form": "A", "N": {"neighbours_A": {"Cu": [1.88, 1.89, 1.89, 1.89, 1.98]}, "next_atom_beyond_those_A": 3.03, "Voronoi_volume_A3": 9.6, "from_the_nearest_Cu_site_A": 1.63, "Bader_charge_e": -1.16}, "over_the_lowest_form_eV": {"r²SCAN": 0.0}}], "lowest_form_over_the_lowest_state_of_N_here_eV": {"r²SCAN": 0.8, "PBEsol": 0.87, "RPBE": 0.69}}, {"defect": "N as an interstitial", "searched": {"PET-MAD": {"starts": 23, "forms": 2, "paths": 8}, "r²SCAN": {"forms": 2, "paths": 1, "further_tops_looked_at": 3}}, "forms": [{"form": "A", "N": {"neighbours_A": {"Cu": [1.91, 1.91, 1.91, 1.91, 1.91, 1.92]}, "next_atom_beyond_those_A": 3.14, "Voronoi_volume_A3": 7.0, "Bader_charge_e": -1.26}, "over_the_lowest_form_eV": {"r²SCAN": 0.0}}, {"form": "B", "N": {"neighbours_A": {"Cu": [1.81, 1.81, 1.81, 1.82]}, "next_atom_beyond_those_A": 2.98, "Voronoi_volume_A3": 8.7, "Bader_charge_e": -1.09}, "over_the_lowest_form_eV": {"r²SCAN": 1.08}}], "lowest_form_over_the_lowest_state_of_N_here_eV": {"r²SCAN": 0.0, "PBEsol": 0.0, "RPBE": 0.0}, "main_hops": [{"hop": 1, "between_forms": ["A", "B"], "atoms_that_move_A": [["N", 1.55]], "N_at_the_top": {"neighbours_A": {"Cu": [1.81, 1.81, 1.81, 1.82]}, "next_atom_beyond_those_A": 2.98, "Voronoi_volume_A3": 8.7, "Bader_charge_e": -1.09}, "top": "Its higher end, as no barrier was found between the two.", "top_over_its_two_ends_eV": {"r²SCAN": [1.08, 0.0]}, "top_over_the_lowest_form_eV": {"r²SCAN": 1.08}}], "lowest_route_in_any_direction": {"hops_in_a_repeat": 2, "repeat_A": 2.53, "highest_hop": 1, "migration_barrier_eV": {"r²SCAN": 1.08, "PBEsol": 1.08, "RPBE": 0.86}}}], "at_the_interface": [{"defect": "N on a site", "searched": {"PET-MAD": {"starts": 25, "forms": 9}, "r²SCAN": {"forms": 1}}, "forms": [{"form": "A", "N": {"height_A": -1.63, "neighbours_A": {"Cu": [1.86, 1.91, 1.97, 1.98, 2.04]}, "next_atom_beyond_those_A": 2.66, "Voronoi_volume_A3": 8.6, "from_the_nearest_Cu_site_A": 0.88, "Bader_charge_e": -1.18}, "host_atoms_well_off_their_sites": 1, "over_the_lowest_form_eV": {"r²SCAN": 0.0}}], "lowest_form_over_the_lowest_state_of_N_here_eV": {"r²SCAN": 0.0, "PBEsol": 0.0, "RPBE": 0.0}}, {"defect": "N as an interstitial", "searched": {"PET-MAD": {"starts": 138, "forms": 24, "paths": 210}, "r²SCAN": {"forms": 6, "paths": 6, "further_tops_looked_at": 17}}, "forms": [{"form": "A", "N": {"height_A": -1.88, "neighbours_A": {"Cu": [1.82, 1.92, 1.93, 1.96, 1.97]}, "next_atom_beyond_those_A": 2.51, "Voronoi_volume_A3": 8.2, "Bader_charge_e": -1.2}, "atoms_between_sites": ["Cu", "N"], "over_the_lowest_form_eV": {"r²SCAN": 0.0}}, {"form": "B", "N": {"height_A": -1.94, "neighbours_A": {"Cu": [1.8, 1.91, 1.99, 2.0, 2.15, 2.18]}, "next_atom_beyond_those_A": 2.79, "Voronoi_volume_A3": 8.1, "Bader_charge_e": -1.22}, "atoms_between_sites": ["Cu", "N", "O", "O"], "host_atoms_well_off_their_sites": 1, "over_the_lowest_form_eV": {"r²SCAN": 0.25}}, {"form": "C", "N": {"height_A": -1.99, "neighbours_A": {"Cu": [1.8, 1.91, 2.0, 2.0, 2.11, 2.13]}, "next_atom_beyond_those_A": 2.83, "Voronoi_volume_A3": 7.9, "Bader_charge_e": -1.22}, "atoms_between_sites": ["Cu", "N"], "host_atoms_well_off_their_sites": 1, "over_the_lowest_form_eV": {"r²SCAN": 0.27}}, {"form": "D", "N": {"height_A": -2.07, "neighbours_A": {"Cu": [1.87, 1.88, 1.92, 1.96, 1.96, 2.08]}, "next_atom_beyond_those_A": 2.92, "Voronoi_volume_A3": 7.4, "Bader_charge_e": -1.23}, "over_the_lowest_form_eV": {"r²SCAN": 0.44}}, {"form": "E", "N": {"height_A": -1.78, "neighbours_A": {"Cu": [1.87, 1.97, 1.99, 2.0, 2.04]}, "next_atom_beyond_those_A": 2.58, "Voronoi_volume_A3": 8.7, "Bader_charge_e": -1.14}, "atoms_between_sites": ["Cu", "N"], "host_atoms_well_off_their_sites": 1, "over_the_lowest_form_eV": {"r²SCAN": 0.47}}], "lowest_form_over_the_lowest_state_of_N_here_eV": {"r²SCAN": 0.16, "PBEsol": 0.3, "RPBE": 0.01}, "main_hops": [{"hop": 1, "between_forms": ["C", "B"], "atoms_that_move_A": [["O", 0.62]], "O_at_the_top": {"height_A": 3.09, "neighbours_A": {"Si": [1.6, 1.6]}, "next_atom_beyond_those_A": 2.56, "Voronoi_volume_A3": 15.7, "Bader_charge_e": -1.7}, "top": "Its higher end, as no barrier was found between the two.", "top_over_its_two_ends_eV": {"r²SCAN": [0.0, 0.03]}, "top_over_the_lowest_form_eV": {"r²SCAN": 0.27}}, {"hop": 2, "between_forms": ["B", "D"], "atoms_that_move_A": [["N", 1.17]], "N_at_the_top": {"height_A": -2.07, "neighbours_A": {"Cu": [1.87, 1.88, 1.92, 1.96, 1.96, 2.08]}, "next_atom_beyond_those_A": 2.92, "Voronoi_volume_A3": 7.4, "Bader_charge_e": -1.23}, "top": "Its higher end, as no barrier was found between the two.", "top_over_its_two_ends_eV": {"r²SCAN": [0.2, 0.0]}, "top_over_the_lowest_form_eV": {"r²SCAN": 0.44}}, {"hop": 3, "between_forms": ["D", "E"], "atoms_that_move_A": [["N", 1.03], ["Cu", 0.89]], "N_at_the_top": {"height_A": -2.02, "neighbours_A": {"Cu": [1.88, 1.92, 1.92, 1.95, 1.95, 2.26]}, "next_atom_beyond_those_A": 2.82, "Voronoi_volume_A3": 7.8, "Bader_charge_e": -1.2}, "top_over_its_two_ends_eV": {"r²SCAN": [0.03, 0.0]}, "top_over_the_lowest_form_eV": {"r²SCAN": 0.47}}, {"hop": 4, "between_forms": ["C", "E"], "atoms_that_move_A": [["N", 3.0], ["Cu", 1.05], ["Cu", 0.97]], "N_at_the_top": {"height_A": -2.14, "neighbours_A": {"Cu": [1.8, 1.9, 1.93, 2.07, 2.12]}, "next_atom_beyond_those_A": 2.44, "Voronoi_volume_A3": 8.2, "Bader_charge_e": -1.16}, "top_over_its_two_ends_eV": {"r²SCAN": [0.28, 0.09]}, "top_over_the_lowest_form_eV": {"r²SCAN": 0.55}}], "lowest_route_along_[-101]": {"hops_in_a_repeat": 4, "repeat_A": {"[-101]": 2.53, "[1-21]": 4.38}, "highest_hop": 4, "migration_barrier_eV": {"r²SCAN": 0.55, "PBEsol": 0.53, "RPBE": 0.49}}, "lowest_route_along_[1-21]": {"hops_in_a_repeat": 4, "repeat_A": {"[-101]": 2.53, "[1-21]": 4.38}, "highest_hop": 4, "migration_barrier_eV": {"r²SCAN": 0.55, "PBEsol": 0.53, "RPBE": 0.49}}}], "result": {"in the perfect crystal": {"carried_in_r²SCAN_by": "N as an interstitial", "activation_energy_eV": {"r²SCAN": 1.08, "PBEsol": 1.08, "RPBE": 0.86}}, "along [-101]": {"carried_in_r²SCAN_by": "N as an interstitial", "activation_energy_eV": {"r²SCAN": 0.72, "PBEsol": 0.82, "RPBE": 0.5}}, "along [1-21]": {"carried_in_r²SCAN_by": "N as an interstitial", "activation_energy_eV": {"r²SCAN": 0.72, "PBEsol": 0.82, "RPBE": 0.5}}, "segregation_energy_eV_negative_if_bound": {"r²SCAN": -0.62, "PBEsol": -0.7, "RPBE": -0.34}, "easiest_top_over_the_lowest_state_in_the_perfect_crystal_eV": {"r²SCAN": 0.09, "PBEsol": 0.13, "RPBE": 0.16}, "easiest_direction_less_the_perfect_crystal_eV": {"r²SCAN": -0.36, "PBEsol": -0.26, "RPBE": -0.36}, "agreement": "The methods agree on the sign. In r²SCAN, PBEsol and RPBE the activation energy is lower along the interface. They span 0.10 eV, or 28% of the largest.", "with_the_segregation_energy_counted": {"about": "That difference plus the segregation energy is the change in the activation energy of the flux of N, while it's dilute and in equilibrium with the perfect crystal. A strongly bound one soon fills its sites, and then gains less.", "easiest_direction_less_the_perfect_crystal_eV": {"r²SCAN": -0.99, "PBEsol": -0.95, "RPBE": -0.7}, "agreement": "The methods agree on the sign. In r²SCAN, PBEsol and RPBE that flux has a lower activation energy along the interface. They span 0.29 eV, or 29% of the largest."}, "log10_rates": {"about": "The common logarithm of (kT/h) exp(−E/kT), per second, with that activation energy as E. The prefactor is assumed, and entropies and correlation are left out, so it may be off by a few powers of ten.", "at_100_C": {"easiest direction": {"r²SCAN": 3.2, "PBEsol": 1.8, "RPBE": 6.1, "spread": 4.3}, "perfect crystal": {"r²SCAN": -1.7, "PBEsol": -1.7, "RPBE": 1.3, "spread": 3.0}}, "at_400_C": {"easiest direction": {"r²SCAN": 7.8, "PBEsol": 7.0, "RPBE": 9.4, "spread": 2.4}, "perfect crystal": {"r²SCAN": 5.1, "PBEsol": 5.1, "RPBE": 6.7, "spread": 1.6}}}}, "structures": {"of": "N as an interstitial, at the interface, relaxed in r²SCAN", "cell_A": [[7.585, 4.3792, 0.0], [-7.585, 4.3792, 0.0], [0.9284, 1.6236, 25.1475]], "interface_at_z_A": 12.57, "symbols": "Cu Cu Cu Cu Cu Cu Cu Cu Cu Cu Cu Cu Si Si Si O O O O O O Cu Cu Cu Cu Cu Cu Cu Cu Cu Cu Cu Cu Cu Cu Cu Cu Cu Cu Cu Cu Cu Cu Cu Cu Cu Cu Cu Cu Cu Cu Cu Cu Cu Cu Cu Cu Cu Cu Cu Cu Cu Cu Cu Cu Cu Cu Cu Cu Cu Cu Cu Cu Cu Cu Cu Cu Cu Cu Cu Cu Cu Cu Cu Cu Cu Cu Cu Cu Cu Cu Cu Cu O O O O O O Si Si Si O O O O O O Si Si Si O O O O O O Si Si Si O O O O O O Si Si Si O O O O O O Cu Cu Cu N", "lowest_form_A": [[5.28, -0.58, 23.81], [3.96, 1.52, 24.16], [1.36, 1.56, 24.25], [7.8, -0.66, 24.17], [6.41, 1.56, 24.25], [2.75, 3.8, 23.81], [1.43, 5.9, 24.16], [7.81, 3.8, 23.81], [5.28, 3.72, 24.17], [3.88, 5.94, 24.25], [2.75, 8.1, 24.17], [6.49, 5.9, 24.16], [4.91, 5.27, 21.64], [2.38, 0.89, 21.64], [7.44, 0.89, 21.64], [4.43, 3.96, 22.44], [1.9, 8.34, 22.44], [6.96, -0.42, 22.44], [2.57, 2.06, 22.78], [7.63, 2.06, 22.78], [5.1, 6.44, 22.78], [5.52, -2.96, 1.0], [4.25, -0.8, 0.98], [1.74, -0.79, 1.07], [0.49, 1.44, 1.02], [6.8, -0.79, 1.07], [2.99, 1.42, 1.0], [1.72, 3.58, 0.99], [0.46, 5.8, 1.0], [5.55, 1.44, 1.02], [4.27, 3.59, 1.07], [3.02, 5.82, 1.02], [6.78, 3.58, 0.98], [6.77, 5.08, 3.06], [5.5, -1.48, 3.07], [2.98, 7.27, 3.1], [1.72, 0.71, 3.08], [0.46, 2.9, 3.1], [4.24, 0.7, 3.06], [2.97, 2.89, 3.08], [1.71, 5.08, 3.07], [6.78, 0.71, 3.08], [5.52, 2.89, 3.1], [4.24, 5.09, 3.08], [0.44, 7.27, 3.08], [0.42, 8.75, 5.13], [6.74, -2.2, 5.12], [4.22, 6.56, 5.14], [2.95, 0.0, 5.14], [1.7, 2.18, 5.16], [5.48, -0.0, 5.13], [4.22, 2.17, 5.13], [2.96, 4.37, 5.13], [0.43, 4.38, 5.15], [6.76, 2.18, 5.16], [5.49, 4.37, 5.14], [1.68, 6.56, 5.13], [1.66, 8.04, 7.18], [0.4, 1.47, 7.18], [5.46, 5.84, 7.19], [4.2, -0.71, 7.2], [2.94, 1.48, 7.22], [6.73, -0.72, 7.18], [5.47, 1.46, 7.19], [4.2, 3.64, 7.18], [1.69, 3.67, 7.22], [0.42, 5.85, 7.24], [6.74, 3.65, 7.22], [2.92, 5.85, 7.18], [2.88, 7.32, 9.21], [1.63, 0.76, 9.24], [6.74, 5.13, 9.25], [5.44, -1.4, 9.23], [4.2, 0.76, 9.3], [0.42, 2.97, 9.21], [6.7, 0.74, 9.25], [5.42, 2.91, 9.23], [2.94, 2.93, 9.35], [1.66, 5.16, 9.35], [0.4, 7.34, 9.33], [4.1, 5.08, 9.19], [4.03, 6.58, 11.2], [2.82, 0.04, 11.2], [0.35, 8.78, 11.42], [6.71, -2.03, 12.16], [5.4, 0.04, 11.39], [1.57, 2.2, 11.25], [0.33, 4.39, 11.26], [6.67, 2.17, 11.23], [4.14, 2.19, 11.51], [2.84, 4.37, 11.42], [1.6, 6.61, 11.52], [5.34, 4.32, 11.21], [2.73, 4.28, 13.41], [7.52, 4.36, 13.38], [5.11, -0.24, 13.37], [4.55, 2.29, 13.58], [1.95, 6.78, 13.64], [7.21, -1.85, 13.98], [5.02, 0.99, 14.42], [2.49, 5.49, 14.46], [7.55, 5.44, 14.58], [3.91, 5.82, 15.18], [1.45, 1.17, 15.21], [6.48, 1.3, 15.09], [3.98, 0.6, 15.61], [1.4, 5.02, 15.58], [6.42, 5.03, 15.67], [4.97, 5.35, 16.31], [2.55, 0.85, 16.34], [7.54, 0.93, 16.25], [4.46, 3.99, 17.0], [2.1, 8.27, 17.1], [7.06, -0.4, 17.01], [2.64, 2.11, 17.34], [7.66, 2.18, 17.26], [5.12, 6.56, 17.37], [3.52, 3.24, 18.08], [1.0, 7.61, 18.08], [6.07, -1.11, 18.08], [2.53, 4.32, 18.75], [7.63, 4.37, 18.7], [5.1, 0.0, 18.73], [4.46, 2.54, 19.18], [1.84, 6.84, 19.23], [6.98, -1.85, 19.18], [4.93, 1.15, 19.86], [2.38, 5.47, 19.88], [7.45, 5.51, 19.85], [3.82, 5.75, 20.55], [1.3, 1.38, 20.54], [6.37, 1.4, 20.54], [3.82, 0.66, 20.92], [1.3, 4.98, 20.96], [6.34, 5.02, 20.91], [6.02, 3.33, 13.34], [3.46, 7.73, 13.3], [1.17, 3.34, 13.41], [5.82, -2.65, 10.7]], "top_of_the_easiest_route_A": [[5.28, -0.58, 23.81], [3.96, 1.52, 24.16], [1.36, 1.56, 24.25], [7.8, -0.66, 24.17], [6.41, 1.56, 24.25], [2.75, 3.8, 23.81], [1.43, 5.9, 24.16], [7.81, 3.8, 23.81], [5.28, 3.72, 24.17], [3.88, 5.94, 24.25], [2.75, 8.1, 24.17], [6.49, 5.9, 24.16], [4.91, 5.27, 21.64], [2.38, 0.89, 21.64], [7.44, 0.89, 21.64], [4.43, 3.96, 22.44], [1.9, 8.34, 22.44], [6.96, -0.42, 22.44], [2.57, 2.06, 22.78], [7.63, 2.06, 22.78], [5.1, 6.44, 22.78], [5.53, -2.94, 1.0], [4.25, -0.78, 0.99], [1.75, -0.78, 1.07], [0.5, 1.45, 1.01], [6.8, -0.77, 1.07], [2.99, 1.44, 0.99], [1.73, 3.6, 0.99], [0.47, 5.81, 1.0], [5.56, 1.45, 1.01], [4.28, 3.61, 1.07], [3.03, 5.83, 1.01], [6.78, 3.6, 0.99], [6.79, 5.1, 3.06], [5.51, -1.46, 3.07], [3.01, 7.3, 3.1], [1.73, 0.73, 3.07], [0.48, 2.92, 3.09], [4.25, 0.73, 3.06], [2.99, 2.92, 3.07], [1.74, 5.11, 3.05], [6.79, 0.74, 3.07], [5.53, 2.92, 3.1], [4.27, 5.11, 3.07], [0.46, 7.29, 3.08], [0.45, 8.78, 5.13], [6.76, -2.16, 5.11], [4.25, 6.6, 5.15], [2.97, 0.04, 5.14], [1.72, 2.22, 5.13], [5.5, 0.04, 5.11], [4.24, 2.22, 5.13], [2.99, 4.41, 5.12], [0.46, 4.42, 5.12], [6.78, 2.22, 5.17], [5.52, 4.41, 5.15], [1.72, 6.59, 5.13], [1.69, 8.07, 7.19], [0.44, 1.5, 7.14], [5.5, 5.89, 7.22], [4.22, -0.66, 7.19], [2.96, 1.52, 7.22], [6.75, -0.66, 7.12], [5.48, 1.52, 7.19], [4.24, 3.7, 7.19], [1.75, 3.73, 7.15], [0.46, 5.9, 7.23], [6.77, 3.71, 7.26], [2.98, 5.89, 7.19], [2.93, 7.35, 9.22], [1.66, 0.76, 9.21], [6.76, 5.23, 9.4], [5.42, -1.35, 9.22], [4.21, 0.83, 9.32], [0.52, 3.03, 9.04], [6.71, 0.83, 9.2], [5.47, 2.99, 9.26], [2.98, 2.98, 9.34], [1.7, 5.21, 9.34], [0.44, 7.39, 9.37], [4.18, 5.14, 9.24], [4.09, 6.53, 11.2], [2.81, 0.02, 11.21], [0.32, 8.72, 11.51], [6.61, -2.15, 12.17], [5.32, 0.01, 11.39], [1.55, 2.15, 11.21], [0.28, 4.35, 11.19], [6.65, 2.16, 11.23], [4.11, 2.2, 11.52], [2.84, 4.36, 11.44], [1.59, 6.55, 11.52], [5.36, 4.39, 11.27], [2.57, 4.16, 13.41], [7.62, 4.23, 13.49], [5.11, -0.21, 13.38], [4.54, 2.32, 13.58], [2.02, 6.71, 13.59], [7.03, -2.0, 13.99], [4.99, 1.03, 14.43], [2.46, 5.4, 14.44], [7.51, 5.36, 14.64], [3.92, 5.68, 15.13], [1.39, 1.26, 15.27], [6.44, 1.33, 15.12], [3.92, 0.64, 15.6], [1.37, 5.03, 15.59], [6.42, 4.9, 15.74], [4.95, 5.28, 16.32], [2.51, 0.86, 16.35], [7.51, 0.93, 16.27], [4.42, 3.95, 17.04], [2.06, 8.24, 17.05], [7.02, -0.43, 16.99], [2.61, 2.06, 17.42], [7.64, 2.15, 17.31], [5.09, 6.53, 17.32], [3.49, 3.21, 18.13], [0.99, 7.59, 18.08], [6.03, -1.14, 18.06], [2.5, 4.3, 18.78], [7.63, 4.35, 18.72], [5.08, -0.02, 18.73], [4.45, 2.52, 19.22], [1.86, 6.84, 19.22], [6.95, -1.88, 19.16], [4.92, 1.12, 19.87], [2.38, 5.47, 19.89], [7.45, 5.5, 19.85], [3.83, 5.75, 20.54], [1.3, 1.38, 20.54], [6.37, 1.37, 20.53], [3.82, 0.63, 20.93], [1.3, 4.99, 20.98], [6.34, 5.02, 20.92], [6.06, 3.31, 13.35], [3.53, 7.67, 13.3], [0.99, 3.26, 13.43], [6.88, -1.74, 10.43]]}, "notes_on_the_results": {"doubts": ["For N as an interstitial, at the interface: its lowest form also has Cu of the clean cell over 0.7 Å from any site, as when the guest pushes an atom aside or takes its place, or the other material flexes. Its routes don't pass that form, so its barriers assume equilibrium between the forms, and leaving it may take more."]}, "run_times": ["search for forms and paths on the learned potential PET-MAD, 19 runs (108 to 139 atoms): 2 to 440 s each on 8 vCPUs (AMD EPYC, Intel Xeon).", "search for forms and paths on the learned potential PET-MAD (139 atoms): 2,086 s on 16 vCPUs (AMD EPYC).", "force constants on the learned potential PET-MAD, from which DFT's optimiser starts, 8 runs (138 to 139 atoms): 53 to 123 s each on 8 vCPUs (AMD EPYC, Intel Xeon).", "r²SCAN relaxations of forms, paths and saddles in the DFT code, 13 runs (138 to 139 atoms): 9 to 181 s each on one H100.", "r²SCAN single point, with a search for lower electronic states, in the DFT code, 13 runs (108 to 139 atoms): 38 to 69 s each on one H100.", "PBEsol stresses of the perfect crystal, for its lattice, in the DFT code (1 atoms): 4 s on 16 vCPUs (AMD EPYC).", "PBEsol single point, with a search for lower electronic states, in the DFT code, 6 runs (108 to 139 atoms): 24 to 29 s each on one H100.", "RPBE stresses of the perfect crystal, for its lattice, in the DFT code (1 atoms): 5 s on 16 vCPUs (AMD EPYC).", "RPBE single point, with a search for lower electronic states, in the DFT code, 6 runs (108 to 139 atoms): 25 to 29 s each on one H100.", "r²SCAN single point, with a search for lower electronic states, in the DFT code (138 atoms): 46 s on one H200.", "PBEsol single point, with a search for lower electronic states, in the DFT code (138 atoms): 27 s on one H200.", "RPBE single point, with a search for lower electronic states, in the DFT code (138 atoms): 26 s on one H200.", "r²SCAN relaxations of forms, paths and saddles in the DFT code, 5 runs (108 to 109 atoms): 284 to 2,274 s each on 8 vCPUs (AMD EPYC 9755).", "r²SCAN single point, with a search for lower electronic states, in the DFT code (108 atoms): 441 s on 16 vCPUs (AMD EPYC).", "PBEsol single point, with a search for lower electronic states, in the DFT code (108 atoms): 281 s on 16 vCPUs (AMD EPYC).", "RPBE single point, with a search for lower electronic states, in the DFT code (108 atoms): 298 s on 16 vCPUs (AMD EPYC)."]}